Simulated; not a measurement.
{"material": "P6₃mc AlN(11-20) on Fm-3m KBr(100)", "family": "junctions of semiconductors and insulators", "design": {"substrate": "KBr", "film": "AlN", "fit": 1}, "method": "One abrupt interface between two stoichiometric slabs in vacuum, at 0 K, with the film strained to the substrate. Indices are on the axes of each space group's standard setting. Each crystal was relaxed beforehand in r²SCAN+rVV10 in VASP. The learned potential PET-MAD ranked its faces and endings, and with D3 chose the arrangement, and but for magnetic metals and some other magnets set the film's thinning and inner displacements and each slab's far face, which DFT holds as they are. r²SCAN+rVV10 in our DFT code (PAW, 480 eV, dipole correction) relaxed up to 6 Å on each side of the interface, and the same atoms of each slab alone, for up to three pairs of endings. The values are those of the pair with the highest work of separation less the cost of its two cuts, which is the potential's less what the bare slabs gain in DFT. Band edges are those of the unstrained bulk crystals in HSE06, plus any spin–orbit shift from r²SCAN in VASP, lined up by the atoms' potentials in each slab's middle, and followed to the interface along any field there.", "check_against_measurements": {"summary": "The valence offsets were compared with published measurements on 103 pairs, whatever face was measured, and the conduction offsets on 40, many of them derived from measured gaps. They were 0.91 and 0.93 eV off (root mean square). Half of the valence offsets were within 0.38 eV, but 19 missed by over 1 eV, and the worst by 3.9 eV. Sorted afterwards, those with a face that is said to be made neutral by a partly filled plane, or with a warning of a field, did no better than predicting no change, and those with a gap of over 6 eV were about 1.2 eV off. The work and the dipole are unchecked. About a fifth of the library was added after this comparison: most of its magnets, ordered alloys and semimetals, every crystal of over 24 atoms, and those with Pr, Nd or a noble gas.", "properties": {"valence offset": {"bar": "missed, with a mean error in a change of 0.92 eV, against a bar of 0.35 and 1.76 for predicting no change", "least_change_taken_as_resolved": "0.95 eV"}, "conduction offset": {"bar": "missed, with a mean error in a change of 0.70 eV, against a bar of 0.35 and 1.42 for predicting no change", "least_change_taken_as_resolved": "0.95 eV"}}}, "known_limit": "Our DFT code often warns that a k-mesh, which is shifted off Γ, lacks the crystal's symmetry. For 107 bulk crystals with that warning, the HSE06 gaps were within 0.1 eV of VASP's. Its effect on the slabs is untested.", "warnings": ["Nothing tests how far the two crystals would react in time, or whether this interface could be grown. Other faces, endings or oxygen contents can give very different values."], "substrate": {"formula": "KBr", "space_group": "Fm-3m", "lattice_lengths_A": [6.545, 6.545, 6.545], "face": "(100)", "cells_in_the_ending": 1, "outer_planes_before_relaxing": "KBr, KBr at 3.3 Å", "on_the_relaxed_bare_face": "each element's outermost atom lies at a depth of 0.0 Å for Br and 0.0 Å for K", "hse06_gap_eV": 5.52, "r2scan_rvv10_gap_without_spin_orbit_coupling_eV": 5.05, "spin_orbit_coupling_included": true, "bare_ionisation_energy_eV": 6.49, "bare_electron_affinity_eV": 0.97}, "film": {"formula": "AlN", "space_group": "P6_3mc", "lattice_lengths_A": [3.102, 3.102, 4.972], "face": "(11-20)", "cells_in_the_ending": 1, "outer_planes_before_relaxing": "Al₂N₂, Al₂N₂ at 1.6 Å", "on_the_relaxed_bare_face": "each element's outermost atom lies at a depth of 0.0 Å for N and 0.2 Å for Al", "note": "The lattice lengths are the unstrained crystal's, and the bare levels the strained film's.", "hse06_gap_eV": 5.64, "r2scan_rvv10_gap_without_spin_orbit_coupling_eV": 4.88, "spin_orbit_coupling_included": false, "bare_ionisation_energy_eV": 6.86, "bare_electron_affinity_eV": 1.21}, "fit": "4 cells of AlN(11-20) on 5 of KBr(100), with [1-100] along [01-3], in 107.1 Å² and 252 atoms; the film is strained by +4.1% and −3.7% in the plane and +0.4% along its normal", "values": {"valence_offset_eV": 0.98, "conduction_offset_eV": 1.1, "work_of_separation_J_per_m2": 0.35, "shortest_distance_across_A": 2.63, "interface_dipole_eV": 1.35, "alignment": "staggered (type II), with the lower conduction edge in KBr and the higher valence edge in AlN"}, "standard_errors": {}, "definitions": {"valence_offset_eV": "The film's valence edge less the substrate's.", "conduction_offset_eV": "The film's conduction edge less the substrate's.", "work_of_separation_J_per_m2": "The energy to part the interface into two relaxed slabs, with the film still strained.", "shortest_distance_across_A": "The shortest distance between an atom of the substrate and one of the film.", "interface_dipole_eV": "How far joining raises the film's levels against the substrate's, from where a common vacuum level puts them."}, "search": ["the learned potential PET-MAD, with D3's dispersion, relaxed 32 placings, and has a work of separation of 0.37 J/m² for this one", "KBr ends, before relaxing and in one cell of its face, in KBr, KBr at 3.3 Å", "AlN ends, before relaxing and in one cell of its face, in Al₂N₂, Al₂N₂ at 1.6 Å"], "other_endings": [], "bonding": "shortest distance across 2.63 Å (Al–Br, the film's atom first); contacts within 1.17 times their covalent radii and 0.7 Å of both atoms' shortest: Al–Br 2.8 per nm² at 2.63–2.76 Å, N–K 4.7 per nm² at 2.82–2.99 Å, Al–K 3.7 per nm² at 3.30–3.54 Å", "structure": {"cell_A": [[4.628, 9.256, 0.0], [-9.256, 4.628, 0.0], [0.0, 0.0, 50.4]], "symbols": "K Br K Br K Br K Br K Br K Br K Br K Br K Br K Br K Br K Br K Br K Br K Br K Br K Br K Br K Br K Br K Br K Br K Br K Br K Br K Br K Br K Br K Br K Br Al Al N N Al Al N N Al Al N N Al Al N N Al Al N N Al Al N N Al Al N N Al Al N N Al Al N N Al Al N N Al Al N N Al Al N N Al Al N N Al Al N N Al Al N N Al Al N N Al Al N N Al Al N N Al Al N N Al Al N N Al Al N N Al Al N N Al Al N N Al Al N N Al Al N N Al Al N N Al Al N N Al Al N N Al Al N N Al Al N N Al Al N N Al Al N N Al Al N N Al Al N N Al Al N N Al Al N N Al Al N N Al Al N N Al Al N N Al Al N N Al Al N N Al Al N N Al Al N N Al Al N N Al Al N N Al Al N N Al Al N N Al Al N N", "substrate_atoms": 60, "positions_from_the_learned_potential_A": [[-2.31, 6.94, 7.1], [-4.63, 9.25, 7.09], [-4.62, 4.64, 10.36], [-2.32, 6.94, 10.37], [-2.31, 6.94, 13.64], [-0.0, 4.63, 13.64], [-4.63, 4.63, 16.91], [-2.31, 6.94, 16.91], [-2.31, 6.91, 20.0], [-4.63, 9.26, 20.2], [-4.83, 5.09, 23.45], [-2.29, 6.95, 23.03], [-2.31, 11.57, 7.1], [-4.63, 13.88, 7.09], [-4.62, 9.26, 10.36], [-2.32, 11.57, 10.37], [-2.31, 11.57, 13.64], [-0.0, 9.26, 13.64], [-4.63, 9.26, 16.91], [-2.31, 11.57, 16.91], [-2.28, 11.56, 20.23], [-4.61, 13.85, 20.18], [-4.08, 9.46, 23.43], [-2.21, 12.0, 23.97], [-6.94, 6.94, 7.1], [-0.0, 4.63, 7.09], [-9.24, 4.64, 10.36], [-6.95, 6.94, 10.37], [-6.94, 6.94, 13.64], [-4.63, 4.63, 13.64], [0.0, 0.0, 16.91], [-6.94, 6.94, 16.91], [-7.0, 6.99, 20.26], [-0.03, 4.59, 20.26], [4.55, 9.27, 23.45], [-7.41, 7.07, 23.95], [2.32, 6.94, 7.1], [-0.0, 9.25, 7.09], [0.01, 4.64, 10.36], [2.31, 6.94, 10.37], [2.31, 6.94, 13.64], [-4.63, 9.26, 13.64], [-0.0, 4.63, 16.91], [2.31, 6.94, 16.91], [2.29, 6.91, 20.22], [-0.02, 9.23, 20.25], [-0.56, 4.38, 23.74], [2.78, 6.75, 23.55], [-2.31, 2.31, 7.1], [-4.63, 4.63, 7.09], [0.01, 9.26, 10.36], [-2.32, 2.31, 10.37], [-2.31, 2.31, 13.64], [4.63, 9.26, 13.64], [-0.0, 9.26, 16.91], [-2.31, 2.31, 16.91], [-2.37, 2.28, 20.17], [-4.7, 4.66, 20.2], [0.25, 8.75, 23.78], [-2.56, 1.97, 23.34], [3.91, 8.82, 43.15], [-1.35, 4.07, 43.15], [2.4, 9.75, 43.31], [-3.01, 4.72, 43.31], [0.61, 1.95, 41.82], [-2.47, 1.58, 41.82], [-1.1, 2.84, 41.79], [-4.21, 2.42, 41.79], [4.07, 8.91, 40.21], [-1.33, 3.89, 40.21], [2.36, 9.79, 40.23], [-3.07, 4.73, 40.23], [0.6, 1.97, 38.67], [-2.49, 1.57, 38.67], [-1.11, 2.84, 38.67], [-4.22, 2.42, 38.67], [4.08, 8.91, 37.12], [-1.33, 3.88, 37.12], [2.36, 9.79, 37.12], [-3.06, 4.74, 37.12], [0.6, 1.97, 35.56], [-2.49, 1.57, 35.56], [-1.12, 2.84, 35.56], [-4.22, 2.42, 35.56], [4.08, 8.91, 34.01], [-1.33, 3.88, 34.01], [2.36, 9.79, 34.01], [-3.06, 4.74, 34.01], [0.6, 1.97, 32.45], [-2.49, 1.57, 32.45], [-1.12, 2.84, 32.45], [-4.22, 2.42, 32.45], [4.08, 8.91, 30.88], [-1.32, 3.88, 30.9], [2.36, 9.79, 30.88], [-3.05, 4.73, 30.91], [0.61, 1.95, 29.33], [-2.47, 1.58, 29.33], [-1.1, 2.84, 29.34], [-4.23, 2.4, 29.34], [4.11, 8.93, 27.68], [-1.28, 3.88, 27.77], [2.39, 9.82, 27.72], [-3.02, 4.72, 27.85], [0.58, 1.95, 26.26], [-2.45, 1.8, 26.31], [-1.0, 2.88, 26.23], [-4.14, 2.4, 26.29], [1.6, 4.19, 43.15], [0.96, 8.7, 43.15], [0.08, 5.13, 43.31], [-0.69, 9.35, 43.31], [2.92, 6.58, 41.82], [-0.16, 6.21, 41.82], [1.21, 7.46, 41.79], [-1.89, 7.05, 41.79], [1.76, 4.28, 40.21], [0.98, 8.52, 40.21], [0.04, 5.17, 40.23], [-0.75, 9.36, 40.23], [2.92, 6.6, 38.67], [-0.17, 6.2, 38.67], [1.2, 7.47, 38.67], [-1.9, 7.05, 38.67], [1.76, 4.28, 37.12], [0.98, 8.51, 37.12], [0.04, 5.16, 37.12], [-0.75, 9.36, 37.12], [2.92, 6.6, 35.56], [-0.17, 6.2, 35.56], [1.2, 7.47, 35.56], [-1.9, 7.05, 35.56], [1.76, 4.28, 34.01], [0.98, 8.51, 34.01], [0.04, 5.16, 34.01], [-0.75, 9.36, 34.01], [2.92, 6.6, 32.45], [-0.17, 6.2, 32.45], [1.2, 7.47, 32.45], [-1.9, 7.05, 32.45], [1.76, 4.28, 30.9], [0.99, 8.53, 30.9], [0.05, 5.15, 30.91], [-0.74, 9.37, 30.9], [2.92, 6.61, 29.31], [-0.17, 6.22, 29.4], [1.2, 7.5, 29.33], [-1.91, 7.05, 29.37], [1.76, 4.28, 27.78], [1.01, 8.56, 27.75], [0.06, 5.16, 27.84], [-0.76, 9.36, 27.79], [2.72, 6.55, 26.25], [-0.23, 6.44, 26.57], [1.16, 7.5, 26.24], [-1.9, 7.01, 26.32], [-0.72, 11.13, 43.15], [-5.98, 6.39, 43.15], [-2.23, 12.07, 43.31], [-7.64, 7.04, 43.31], [-4.02, 4.27, 41.82], [-7.1, 3.89, 41.82], [-5.73, 5.15, 41.79], [-8.83, 4.73, 41.79], [-0.56, 11.22, 40.21], [-5.96, 6.2, 40.21], [-2.27, 12.11, 40.23], [-7.7, 7.04, 40.23], [-4.03, 4.28, 38.67], [-7.12, 3.89, 38.67], [-5.74, 5.16, 38.67], [-8.84, 4.74, 38.67], [-0.55, 11.23, 37.12], [-5.96, 6.2, 37.12], [-2.27, 12.1, 37.12], [-7.69, 7.05, 37.12], [-4.02, 4.28, 35.56], [-7.12, 3.88, 35.56], [-5.74, 5.16, 35.56], [-8.85, 4.74, 35.56], [-0.55, 11.23, 34.01], [-5.96, 6.2, 34.01], [-2.27, 12.1, 34.01], [-7.69, 7.05, 34.01], [-4.02, 4.28, 32.45], [-7.12, 3.88, 32.45], [-5.74, 5.16, 32.45], [-8.85, 4.74, 32.45], [-0.56, 11.22, 30.9], [-5.97, 6.19, 30.89], [-2.28, 12.1, 30.88], [-7.69, 7.05, 30.88], [-4.03, 4.26, 29.39], [-7.12, 3.87, 29.31], [-5.74, 5.14, 29.34], [-8.85, 4.72, 29.31], [-0.55, 11.2, 27.75], [-5.96, 6.17, 27.75], [-2.27, 12.08, 27.72], [-7.66, 7.05, 27.77], [-4.19, 4.16, 26.55], [-7.11, 3.98, 26.22], [-5.67, 5.12, 26.25], [-8.77, 4.76, 26.18], [-3.03, 6.51, 43.15], [-3.67, 11.01, 43.15], [-4.54, 7.44, 43.31], [-5.32, 11.67, 43.31], [-1.7, 8.89, 41.82], [-4.78, 8.52, 41.82], [-3.42, 9.78, 41.79], [-6.52, 9.36, 41.79], [-2.87, 6.59, 40.21], [-3.64, 10.83, 40.21], [-4.58, 7.48, 40.23], [-5.38, 11.67, 40.23], [-1.71, 8.91, 38.67], [-4.8, 8.52, 38.67], [-3.43, 9.78, 38.67], [-6.53, 9.36, 38.67], [-2.87, 6.6, 37.12], [-3.64, 10.83, 37.12], [-4.59, 7.47, 37.12], [-5.38, 11.68, 37.12], [-1.71, 8.91, 35.56], [-4.8, 8.51, 35.56], [-3.43, 9.79, 35.56], [-6.53, 9.36, 35.56], [-2.87, 6.6, 34.01], [-3.64, 10.83, 34.01], [-4.59, 7.47, 34.01], [-5.38, 11.68, 34.01], [-1.71, 8.91, 32.45], [-4.8, 8.51, 32.45], [-3.43, 9.79, 32.45], [-6.53, 9.36, 32.45], [-2.88, 6.59, 30.91], [-3.65, 10.84, 30.89], [-4.59, 7.46, 30.91], [-5.38, 11.68, 30.88], [-1.72, 8.92, 29.38], [-4.81, 8.52, 29.39], [-3.44, 9.8, 29.32], [-6.53, 9.37, 29.35], [-2.89, 6.56, 27.81], [-3.67, 10.85, 27.71], [-4.59, 7.44, 27.83], [-5.4, 11.7, 27.69], [-1.97, 8.78, 26.53], [-4.92, 8.69, 26.54], [-3.47, 9.71, 26.23], [-6.54, 9.37, 26.29]], "relaxed_positions_A": [[-2.31, 6.94, 7.1], [-4.63, 9.25, 7.09], [-4.62, 4.64, 10.36], [-2.32, 6.94, 10.37], [-2.31, 6.94, 13.64], [0.0, 4.63, 13.64], [-4.63, 4.63, 16.91], [-2.31, 6.94, 16.91], [-2.31, 6.92, 20.0], [-4.62, 9.26, 20.18], [-4.84, 5.06, 23.41], [-2.32, 6.94, 23.04], [-2.31, 11.57, 7.1], [-4.63, 13.88, 7.09], [-4.62, 9.26, 10.36], [-2.32, 11.57, 10.37], [-2.31, 11.57, 13.64], [0.0, 9.26, 13.64], [-4.63, 9.26, 16.91], [-2.31, 11.57, 16.91], [-2.28, 11.56, 20.23], [-4.61, 13.85, 20.17], [-4.14, 9.46, 23.41], [-2.22, 11.98, 23.94], [-6.94, 6.94, 7.1], [0.0, 4.63, 7.09], [-9.24, 4.64, 10.36], [-6.95, 6.94, 10.37], [-6.94, 6.94, 13.64], [-4.63, 4.63, 13.64], [0.0, 0.0, 16.91], [-6.94, 6.94, 16.91], [-7.0, 6.99, 20.26], [-0.04, 4.59, 20.25], [4.55, 9.27, 23.43], [-7.38, 7.06, 23.89], [2.32, 6.94, 7.1], [0.0, 9.25, 7.09], [0.01, 4.64, 10.36], [2.31, 6.94, 10.37], [2.31, 6.94, 13.64], [-4.63, 9.26, 13.64], [0.0, 4.63, 16.91], [2.31, 6.94, 16.91], [2.29, 6.91, 20.22], [-0.02, 9.22, 20.23], [-0.52, 4.39, 23.69], [2.73, 6.75, 23.51], [-2.31, 2.31, 7.1], [-4.63, 4.63, 7.09], [0.01, 9.26, 10.36], [-2.32, 2.31, 10.37], [-2.31, 2.31, 13.64], [4.63, 9.26, 13.64], [0.0, 9.26, 16.91], [-2.31, 2.31, 16.91], [-2.36, 2.28, 20.16], [-4.7, 4.66, 20.18], [0.23, 8.78, 23.73], [-2.56, 1.97, 23.32], [3.91, 8.82, 43.17], [-1.35, 4.07, 43.17], [2.4, 9.76, 43.34], [-3.01, 4.72, 43.34], [0.61, 1.95, 41.85], [-2.47, 1.58, 41.85], [-1.1, 2.84, 41.81], [-4.21, 2.42, 41.81], [4.07, 8.91, 40.23], [-1.33, 3.89, 40.23], [2.36, 9.8, 40.25], [-3.07, 4.73, 40.25], [0.6, 1.97, 38.69], [-2.49, 1.58, 38.69], [-1.11, 2.84, 38.7], [-4.22, 2.42, 38.7], [4.08, 8.91, 37.14], [-1.33, 3.89, 37.14], [2.36, 9.79, 37.14], [-3.06, 4.74, 37.14], [0.6, 1.97, 35.59], [-2.49, 1.57, 35.59], [-1.12, 2.84, 35.59], [-4.22, 2.42, 35.59], [4.08, 8.91, 34.03], [-1.33, 3.89, 34.03], [2.36, 9.79, 34.03], [-3.06, 4.74, 34.03], [0.6, 1.97, 32.47], [-2.49, 1.57, 32.47], [-1.12, 2.84, 32.47], [-4.22, 2.42, 32.47], [4.08, 8.92, 30.89], [-1.32, 3.88, 30.91], [2.36, 9.8, 30.9], [-3.05, 4.73, 30.93], [0.61, 1.95, 29.33], [-2.47, 1.57, 29.33], [-1.1, 2.84, 29.35], [-4.23, 2.4, 29.35], [4.11, 8.93, 27.68], [-1.28, 3.88, 27.77], [2.39, 9.82, 27.72], [-3.02, 4.72, 27.85], [0.58, 1.95, 26.27], [-2.45, 1.8, 26.32], [-1.0, 2.88, 26.23], [-4.14, 2.41, 26.29], [1.6, 4.19, 43.17], [0.96, 8.7, 43.17], [0.08, 5.13, 43.34], [-0.69, 9.35, 43.34], [2.92, 6.58, 41.85], [-0.16, 6.21, 41.85], [1.21, 7.47, 41.81], [-1.89, 7.05, 41.81], [1.76, 4.28, 40.23], [0.98, 8.52, 40.23], [0.04, 5.17, 40.25], [-0.75, 9.36, 40.25], [2.92, 6.6, 38.69], [-0.17, 6.2, 38.69], [1.2, 7.47, 38.7], [-1.9, 7.05, 38.7], [1.76, 4.29, 37.14], [0.98, 8.51, 37.14], [0.04, 5.16, 37.14], [-0.75, 9.37, 37.14], [2.92, 6.6, 35.59], [-0.17, 6.2, 35.59], [1.2, 7.47, 35.59], [-1.9, 7.05, 35.59], [1.76, 4.29, 34.03], [0.98, 8.51, 34.03], [0.04, 5.16, 34.03], [-0.75, 9.37, 34.03], [2.92, 6.6, 32.47], [-0.17, 6.2, 32.47], [1.2, 7.47, 32.47], [-1.9, 7.05, 32.47], [1.77, 4.28, 30.91], [1.0, 8.52, 30.91], [0.05, 5.16, 30.93], [-0.75, 9.37, 30.92], [2.92, 6.62, 29.32], [-0.16, 6.22, 29.4], [1.2, 7.51, 29.34], [-1.91, 7.06, 29.38], [1.77, 4.28, 27.78], [1.01, 8.56, 27.75], [0.06, 5.17, 27.85], [-0.76, 9.36, 27.8], [2.73, 6.55, 26.26], [-0.22, 6.43, 26.56], [1.17, 7.49, 26.24], [-1.89, 7.02, 26.32], [-0.72, 11.14, 43.17], [-5.98, 6.39, 43.17], [-2.23, 12.07, 43.34], [-7.64, 7.04, 43.34], [-4.02, 4.27, 41.85], [-7.1, 3.89, 41.85], [-5.73, 5.15, 41.81], [-8.83, 4.73, 41.81], [-0.56, 11.22, 40.23], [-5.96, 6.21, 40.23], [-2.27, 12.11, 40.25], [-7.7, 7.05, 40.25], [-4.03, 4.28, 38.69], [-7.12, 3.89, 38.69], [-5.74, 5.16, 38.7], [-8.84, 4.74, 38.7], [-0.55, 11.23, 37.14], [-5.96, 6.2, 37.14], [-2.27, 12.1, 37.14], [-7.69, 7.05, 37.14], [-4.02, 4.29, 35.59], [-7.12, 3.89, 35.59], [-5.74, 5.16, 35.59], [-8.85, 4.74, 35.59], [-0.55, 11.23, 34.03], [-5.96, 6.2, 34.03], [-2.27, 12.1, 34.03], [-7.69, 7.05, 34.03], [-4.02, 4.29, 32.47], [-7.12, 3.89, 32.47], [-5.74, 5.16, 32.47], [-8.85, 4.74, 32.47], [-0.55, 11.23, 30.91], [-5.96, 6.19, 30.9], [-2.27, 12.1, 30.9], [-7.69, 7.05, 30.9], [-4.03, 4.26, 29.4], [-7.12, 3.87, 29.32], [-5.74, 5.14, 29.35], [-8.85, 4.72, 29.32], [-0.55, 11.2, 27.75], [-5.96, 6.17, 27.75], [-2.27, 12.09, 27.72], [-7.66, 7.05, 27.78], [-4.17, 4.17, 26.53], [-7.11, 3.99, 26.22], [-5.66, 5.12, 26.25], [-8.77, 4.76, 26.19], [-3.03, 6.51, 43.17], [-3.67, 11.02, 43.17], [-4.54, 7.44, 43.34], [-5.32, 11.67, 43.34], [-1.7, 8.9, 41.85], [-4.78, 8.52, 41.85], [-3.42, 9.78, 41.81], [-6.52, 9.36, 41.81], [-2.87, 6.6, 40.23], [-3.64, 10.83, 40.23], [-4.58, 7.48, 40.25], [-5.38, 11.67, 40.25], [-1.71, 8.91, 38.69], [-4.8, 8.52, 38.69], [-3.43, 9.79, 38.7], [-6.53, 9.37, 38.7], [-2.87, 6.6, 37.14], [-3.64, 10.83, 37.14], [-4.59, 7.47, 37.14], [-5.38, 11.68, 37.14], [-1.71, 8.91, 35.59], [-4.8, 8.51, 35.59], [-3.43, 9.79, 35.59], [-6.53, 9.37, 35.59], [-2.87, 6.6, 34.03], [-3.64, 10.83, 34.03], [-4.59, 7.47, 34.03], [-5.38, 11.68, 34.03], [-1.71, 8.91, 32.47], [-4.8, 8.51, 32.47], [-3.43, 9.79, 32.47], [-6.53, 9.37, 32.47], [-2.87, 6.59, 30.93], [-3.65, 10.83, 30.9], [-4.59, 7.47, 30.92], [-5.38, 11.68, 30.9], [-1.72, 8.92, 29.39], [-4.81, 8.52, 29.39], [-3.44, 9.81, 29.33], [-6.53, 9.38, 29.36], [-2.88, 6.56, 27.82], [-3.66, 10.85, 27.71], [-4.59, 7.44, 27.84], [-5.4, 11.7, 27.7], [-1.95, 8.79, 26.51], [-4.91, 8.68, 26.53], [-3.46, 9.7, 26.23], [-6.53, 9.37, 26.29]], "largest_force_eV_per_A": 0.033}, "run_times": ["structure search with the learned potential PET-MAD and D3 (252 atoms): 477 s on 16 vCPUs (Intel Xeon).", "r²SCAN+rVV10 potentials and edges of a bulk crystal in our DFT code, 2 runs (2 to 4 atoms): 4 s each on 16 vCPUs (AMD EPYC).", "HSE06 band edges of a bulk crystal in our DFT code, 2 runs (2 to 4 atoms): 8 to 13 s each on 16 vCPUs (Intel Xeon).", "r²SCAN+rVV10 relaxation of a slab in our DFT code, 3 runs (60 to 252 atoms): 84 to 408 s each on 16 vCPUs (Intel Xeon).", "r²SCAN+rVV10 single point of a slab in our DFT code, 3 runs (60 to 252 atoms): 44 to 209 s each on 16 vCPUs (Intel Xeon)."]}